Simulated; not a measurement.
{"series": "Ordered monolayers: R–PO(OH)₂ → RPO₃H* + ½ H₂; bare Mo(110); 2.86 molecules per nm²", "what_changes": "the tail", "about": "These values are gathered from the members' own records, and the series may have further members that aren't given here. A pair of members is compared in the methods that have both. The methods disagree on it if two put it in opposite orders, each by more than any stated margin, and it's otherwise too close to tell if one is within that margin. Signs are counted likewise. A percentage is null where the mean size is within the margin. Agreement between methods doesn't show that they're right.", "quantities": [{"quantity": "the energy of the equation, per molecule, in eV", "methods_and_checks": ["Plane-wave PAW DFT in VASP 6.6.1, at 0 K with no vibrations. rev-vdW-DF2 relaxed the structures, and r²SCAN+rVV10, optB88-vdW and BEEF-vdW are single points on those. These calculations missed our marks against measured monolayers, as their changes of work function are off by 69 to 87%, mostly too negative, and their energies are unchecked. A second, harder search of 55 random layers found a packing over 0.1 eV lower for 3 of them, by up to 0.3 eV (16%). It moved their changes of work function, which depend strongly on the packing, by about 0.14 eV (12%) on average, and by up to 1.6 eV."], "members": [{"member": "R = 1H,1H,2H,2H-perfluorohexyl", "rev-vdW-DF2": -3.1, "r²SCAN+rVV10": -3.38, "optB88-vdW": -3.44, "BEEF-vdW": -2.75}, {"member": "R = pentafluorophenyl", "note": "A ring has leant over, and binds the metal through its own carbons, so its values are unlike an upright layer's, which in BEEF-vdW is often the lower.", "rev-vdW-DF2": -3.18, "r²SCAN+rVV10": -3.5, "optB88-vdW": -3.28, "BEEF-vdW": -2.2}, {"member": "R = 1H,1H,2H,2H-perfluorodecyl", "rev-vdW-DF2": -3.36, "r²SCAN+rVV10": -3.71, "optB88-vdW": -3.93, "BEEF-vdW": -3.14}], "agreement": {"margin": 0.1, "all methods": {"on_each_member's_sign": {"agree": 3, "disagree": 0}, "on_each_pair's_order": {"agree": 2, "disagree": 1}}, "r²SCAN+rVV10 against rev-vdW-DF2": {"on_each_member's_sign": {"agree": 3, "disagree": 0}, "on_each_pair's_order": {"agree": 2, "disagree": 0, "too_close_to_tell": 1}, "mean_difference": -0.317, "mean_absolute_difference_as_percent_of_the_mean_size": 9.9, "mean_absolute_difference_in_changes_between_members_as_percent_of_their_mean_size": 26.9}, "optB88-vdW against rev-vdW-DF2": {"on_each_member's_sign": {"agree": 3, "disagree": 0}, "on_each_pair's_order": {"agree": 2, "disagree": 0, "too_close_to_tell": 1}, "mean_difference": -0.337, "mean_absolute_difference_as_percent_of_the_mean_size": 10.5, "mean_absolute_difference_in_changes_between_members_as_percent_of_their_mean_size": 180.8}, "BEEF-vdW against rev-vdW-DF2": {"on_each_member's_sign": {"agree": 3, "disagree": 0}, "on_each_pair's_order": {"agree": 2, "disagree": 0, "too_close_to_tell": 1}, "mean_difference": 0.517, "mean_absolute_difference_as_percent_of_the_mean_size": 16.1, "mean_absolute_difference_in_changes_between_members_as_percent_of_their_mean_size": 292.3}}}, {"quantity": "the change of work function, in eV", "methods_and_checks": ["Plane-wave PAW DFT in VASP 6.6.1, at 0 K with no vibrations. rev-vdW-DF2 relaxed the structures, and r²SCAN+rVV10, optB88-vdW and BEEF-vdW are single points on those. These calculations missed our marks against measured monolayers, as their changes of work function are off by 69 to 87%, mostly too negative, and their energies are unchecked. A second, harder search of 55 random layers found a packing over 0.1 eV lower for 3 of them, by up to 0.3 eV (16%). It moved their changes of work function, which depend strongly on the packing, by about 0.14 eV (12%) on average, and by up to 1.6 eV."], "members": [{"member": "R = 1H,1H,2H,2H-perfluorohexyl", "rev-vdW-DF2": -0.79, "r²SCAN+rVV10": -0.84, "optB88-vdW": -0.76, "BEEF-vdW": -0.66}, {"member": "R = pentafluorophenyl", "note": "A ring has leant over, and binds the metal through its own carbons, so its values are unlike an upright layer's, which in BEEF-vdW is often the lower.", "rev-vdW-DF2": -0.19, "r²SCAN+rVV10": -0.27, "optB88-vdW": -0.12, "BEEF-vdW": 0.03}, {"member": "R = 1H,1H,2H,2H-perfluorodecyl", "rev-vdW-DF2": -0.84, "r²SCAN+rVV10": -0.9, "optB88-vdW": -0.82, "BEEF-vdW": -0.72}], "agreement": {"margin": 0.3, "all methods": {"on_each_member's_sign": {"agree": 2, "disagree": 0, "too_close_to_tell": 1}, "on_each_pair's_order": {"agree": 2, "disagree": 0, "too_close_to_tell": 1}}, "r²SCAN+rVV10 against rev-vdW-DF2": {"on_each_member's_sign": {"agree": 2, "disagree": 0, "too_close_to_tell": 1}, "on_each_pair's_order": {"agree": 2, "disagree": 0, "too_close_to_tell": 1}, "mean_difference": -0.0633, "mean_absolute_difference_as_percent_of_the_mean_size": 10.4, "mean_absolute_difference_in_changes_between_members_as_percent_of_their_mean_size": 4.6}, "optB88-vdW against rev-vdW-DF2": {"on_each_member's_sign": {"agree": 2, "disagree": 0, "too_close_to_tell": 1}, "on_each_pair's_order": {"agree": 2, "disagree": 0, "too_close_to_tell": 1}, "mean_difference": 0.04, "mean_absolute_difference_as_percent_of_the_mean_size": 6.6, "mean_absolute_difference_in_changes_between_members_as_percent_of_their_mean_size": 7.7}, "BEEF-vdW against rev-vdW-DF2": {"on_each_member's_sign": {"agree": 2, "disagree": 0, "too_close_to_tell": 1}, "on_each_pair's_order": {"agree": 2, "disagree": 0, "too_close_to_tell": 1}, "mean_difference": 0.157, "mean_absolute_difference_as_percent_of_the_mean_size": 25.8, "mean_absolute_difference_in_changes_between_members_as_percent_of_their_mean_size": 15.4}}}]}